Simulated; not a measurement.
{"property": "nucleation of a metal on a surface: a small cluster, flat against heaped", "metal": "Pd", "atoms": 6, "substrate": "hydroxylated α-Al₂O₃(0001), with 15.3 bridging OH per nm²", "series": ["Pd clusters on hydroxylated α-Al₂O₃(0001), with 15.3 bridging OH per nm², by the number of atoms", "Clusters of 6 atoms on hydroxylated α-Al₂O₃(0001), with 15.3 bridging OH per nm², by the metal", "Clusters of 6 Pd atoms, by the substrate"], "slab": "The slab was cut from the bulk crystal, with 4 Al–O₃–Al layers, of which the lowest is held. Each outer Al was replaced by three H. Its back is bare and relaxed. Its cell has 154 atoms.", "method": "Plane-wave PAW DFT, with a dipole correction, a 2×2 k-mesh and 0.03 eV of Gaussian smearing, from which the energies are extrapolated to none. r²SCAN+rVV10 (cutoff 570 eV) chose the structures. PBEsol (510 eV) and rev-vdW-DF2 (510 eV) relaxed those again wherever they give a value, with no wider search. All are on r²SCAN+rVV10's lattice. HSE06+D3(BJ) (510 eV) gives single points on r²SCAN+rVV10's structures. In the DFT code each final energy had a search for lower electronic states with collinear spins, which doesn't try every magnetic order. There is no spin–orbit, zero-point or thermal term, and no vibrations were calculated. The free atom is in each method's lowest state, which needn't be the real atom's.", "search": "The learned potentials PET-MAD-S v1.6.0 and PET-OMat-S v1.0.0 (with D3) and a third one relaxed 526 random, grown and altered starts, and any that split or came within 4.3 Å of its periodic image was dropped. r²SCAN+rVV10 at 450 eV on a 1×1 k-mesh shifted off Γ began to relax 22 of their low structures, and went on with 8, of which 3 had the full settings. A potential also chose some of the relaxations' steps, but every structure here ends on DFT's own forces (at most 0.06 eV/Å, or 0.08 in the other relaxed methods).", "definitions": "A cluster is heaped if an atom sits on top of others, or stands over 1.2 Å above one and clearly further from the slab, so an upright one counts. Any other is called flat, and can be tilted, puckered or even three-dimensional. Either may be a saddle. One under which a bond of the slab has parted counts apart, as reacted. Reactions, alloying and defects weren't searched for. But for their difference, the energies are of the lower of flat and heaped, and a positive binding is a gain.", "known_errors": "This method missed our own marks against measurements. In r²SCAN+rVV10, dimers' binding on metals had a median error of 47% (0.09 eV; always guessing the measured median gives 34%), too strong in 6 of 14, with the right sign in 10 of 11 changes over 0.1 eV. Lone atoms' binding, nearly all on metals, had a median error of 26% (0.53 eV; always guessing the measured median gives 15%), too strong in 21 of 26, with the right sign in 48 of 62 changes over 0.1 eV. Whether the flat cluster of six is the lower gave the observed wetting in 50 of 59 pairs, and wrongly said 'wets' in 9 and 'does not wet' in 0, while guessing that metals alone are wetted gets 50. No nitride, silica or passivated face was among these. A search of twice the effort from another seed, on 25 random pairs of this sort, ended over 0.1 eV lower for 8 of 129 structures and as much higher for 1 (by at most 1.2 eV, or 11% of that one's binding against free atoms). It found 6 forms that the first hadn't, and missed 3. With a denser mesh (and a metal one layer thicker) or a wider sheet, the binding per atom of 12 clusters of four against free atoms moved by at most 0.09 eV (2%). Heaped less flat moved by at most 0.11 eV (10% of its mean size), but for one case whose new search missed the lowest heap, by 2.0 eV.", "doubts": ["Bulk Pd is magnetic in r²SCAN+rVV10, which the real metal isn't.", "Some of these results are doubtful; see the notes after them."], "note": "Its flat form's atoms differ in height by 1.0 Å, so that form isn't a level layer.", "energies_eV": {"heaped less flat, for the whole cluster (positive if flat is lower)": {"r²SCAN+rVV10": -1.83, "HSE06+D3(BJ)": -1.49}, "binding per atom, against lone adatoms": {"r²SCAN+rVV10": 1.21, "PBEsol": 1.26, "rev-vdW-DF2": 1.1, "HSE06+D3(BJ)": 0.89}, "binding of the last atom, against a lone adatom": {"r²SCAN+rVV10": 1.54, "PBEsol": 1.7, "rev-vdW-DF2": 1.52}, "energy per atom over the bulk metal": {"r²SCAN+rVV10": 1.85, "PBEsol": 1.86, "rev-vdW-DF2": 1.7}, "binding per atom, against free atoms": {"r²SCAN+rVV10": 2.59, "PBEsol": 2.59, "rev-vdW-DF2": 2.32, "HSE06+D3(BJ)": 1.99}, "binding against two clusters, of 4 and 2 atoms": {"r²SCAN+rVV10": 2.65, "PBEsol": 2.94, "rev-vdW-DF2": 2.71, "HSE06+D3(BJ)": 2.07}, "binding against two clusters, of 3 and 3 atoms": {"r²SCAN+rVV10": 3.29, "PBEsol": 3.37, "rev-vdW-DF2": 3.07}}, "agreement_on_the_sign": {"heaped less flat, for the whole cluster (positive if flat is lower)": "all 2 methods agree", "binding per atom, against lone adatoms": "all 4 methods agree"}, "changes_of_form": ["In PBEsol the flat cluster became heaped.", "In rev-vdW-DF2 the flat cluster became heaped.", "Of the flat structures that r²SCAN+rVV10 followed, 6 became heaped. So the one that is given may be barely stable, or a saddle."], "structures_in_r²SCAN+rVV10": {"surface_cell_ang": [[12.58, 0.0], [-6.29, 10.89]], "flat": {"shape": "planar", "raised_atoms": 0, "distances_between_neighbours_ang": [2.51, 2.54, 2.56, 2.58, 2.6, 2.6, 2.61, 2.68, 2.72], "each_atom's_nearest_in_the_slab_ang": ["O 2.22, H 2.51, H 2.54", "H 2.33", "O 2.23", "H 2.45, H 2.64", "H 2.15, H 2.42", "O 2.19"], "heights_over_the_clean_slab's_highest_atom_but_H_ang": [2.16, 3.11, 2.18, 3.05, 2.86, 2.14], "largest_move_of_a_slab_atom_but_H_ang": 0.13, "bader_charge_e": -0.04, "atoms'_Hirshfeld_moments_muB": [0.7, 0.5, 0.8, 0.6, 0.5, 0.8], "moment_of_the_cell_muB": 4.0, "highest_filled_and_lowest_empty_level_on_the_mesh_from_the_vacuum_eV": [-4.62, -4.3], "binding_within_the_cluster_lifted_off_and_frozen_eV": 10.95, "binding_of_that_frozen_cluster_to_the_slab_eV": 2.74, "distance_to_its_periodic_image_ang": 6.1, "atoms_from_its_middle_ang": ["Pd -1.23 -0.36 -0.42", "Pd 1.16 0.41 0.53", "Pd 0.94 -2.01 -0.40", "Pd -0.86 2.01 0.47", "Pd 1.48 2.91 0.27", "Pd -1.49 -2.96 -0.44"], "nearest_slab_atoms_ang": ["H 2.28 2.75 -1.71", "O -1.78 -2.93 -2.61", "O -0.95 -0.27 -2.63", "O 0.94 -2.30 -2.61", "H 1.75 0.10 -1.71", "H 0.18 2.45 -1.71", "H -2.26 1.52 -1.72", "H -3.41 -0.48 -1.72", "H -2.70 -2.60 -2.64", "H -0.21 0.36 -2.66", "H 3.14 -1.91 -1.73", "H 1.09 -3.27 -2.65", "H -0.44 -4.98 -1.73", "O 2.69 2.84 -2.61", "O -3.50 -0.72 -2.65", "O -0.10 -4.94 -2.63", "O 1.84 0.16 -2.68", "O 0.06 2.36 -2.69", "O -2.60 1.76 -2.60", "Al -0.61 -1.84 -3.52"]}, "heaped": {"shape": "three-dimensional", "raised_atoms": 2, "distances_between_neighbours_ang": [2.55, 2.55, 2.58, 2.58, 2.6, 2.6, 2.62, 2.62, 2.62, 2.68, 2.77, 2.87], "each_atom's_nearest_in_the_slab_ang": ["H 2.21", "H 3.99", "H 2.41", "O 2.19, H 2.51", "O 2.20, H 2.28, H 2.36", "H 4.17"], "heights_over_the_clean_slab's_highest_atom_but_H_ang": [2.81, 4.64, 3.17, 2.13, 2.14, 4.63], "largest_move_of_a_slab_atom_but_H_ang": 0.1, "bader_charge_e": -0.04, "atoms'_Hirshfeld_moments_muB": [0.3, 0.3, 0.3, 0.4, 0.4, 0.3], "moment_of_the_cell_muB": 2.0, "highest_filled_and_lowest_empty_level_on_the_mesh_from_the_vacuum_eV": [-4.04, -3.67], "binding_within_the_cluster_lifted_off_and_frozen_eV": 12.75, "binding_of_that_frozen_cluster_to_the_slab_eV": 2.76, "distance_to_its_periodic_image_ang": 9.0, "atoms_from_its_middle_ang": ["Pd -1.40 -0.16 -0.44", "Pd 0.02 -1.40 1.38", "Pd 1.44 0.18 -0.09", "Pd -0.14 1.99 -1.12", "Pd 0.48 -1.95 -1.11", "Pd -0.41 1.34 1.38"], "nearest_slab_atoms_ang": ["O 0.08 2.49 -3.24", "O 0.97 -2.18 -3.24", "H -0.46 -0.36 -2.43", "H -1.47 -2.30 -2.40", "H 2.04 0.58 -2.39", "H -2.30 2.14 -2.39", "H 1.73 -1.56 -3.29", "H 0.84 3.10 -3.28", "H -1.33 4.24 -2.40", "O -0.71 -0.17 -3.37", "O -1.61 -2.61 -3.31", "H -2.79 -0.02 -3.26", "O -2.50 2.04 -3.33", "Al 0.45 0.93 -4.20", "O 1.97 0.46 -3.35"]}}, "states_in_HSE06+D3(BJ)": {"flat": {"moment_of_the_cell_muB": 2.0, "highest_filled_and_lowest_empty_level_on_the_mesh_from_the_vacuum_eV": [-4.76, -3.59]}, "heaped": {"moment_of_the_cell_muB": 0.0, "highest_filled_and_lowest_empty_level_on_the_mesh_from_the_vacuum_eV": [-4.55, -3.1]}, "clean slab": {"band_edges_from_the_vacuum_on_a_3x3_mesh_through_Gamma_eV": [-6.32, -0.63]}, "D3's_part_of_heaped_less_flat_which_can_jump_with_coordination_eV": 0.45}, "lone_adatom": {"binding_against_the_free_atom_eV": {"r²SCAN+rVV10": 1.38, "PBEsol": 1.33, "rev-vdW-DF2": 1.22, "HSE06+D3(BJ)": 1.1}, "in_r²SCAN+rVV10": {"each_atom's_nearest_in_the_slab_ang": ["O 2.10, H 2.29, H 2.34"], "heights_over_the_clean_slab's_highest_atom_but_H_ang": [2.05], "largest_move_of_a_slab_atom_but_H_ang": 0.06, "bader_charge_e": -0.04, "atoms'_Hirshfeld_moments_muB": [0.0], "moment_of_the_cell_muB": 0.0, "highest_filled_and_lowest_empty_level_on_the_mesh_from_the_vacuum_eV": [-4.02, -2.22]}}, "free_atom's_unpaired_electrons": {"r²SCAN+rVV10": 0.0, "PBEsol": 0.0, "rev-vdW-DF2": 0.0, "HSE06+D3(BJ)": 0.0}, "bulk_metal_cohesive_energy_eV": {"r²SCAN+rVV10": 4.44, "PBEsol": 4.44, "rev-vdW-DF2": 4.02}, "clean_slab_in_r²SCAN+rVV10": {"band_edges_from_the_vacuum_on_a_3x3_mesh_through_Gamma_eV": [-5.57, -0.57]}, "other_runs": "Those of the lone adatom, the clean slab and the other references are in this pair's record of two atoms, and each smaller cluster's in its own.", "notes_on_the_results": {"doubts": ["Under the flat cluster, a slab atom over 4.5 Å away moved by 1.5 Å, so its energy may include a change of the surface itself.", "The program questioned the state or energy of the lone adatom in HSE06+D3(BJ) (dispersion_reference_change)."]}, "run_times": ["relaxations with a learned potential, and not DFT, 4 runs (160 atoms): 2 to 21 s each on one shared H100.", "search for a cluster's structures on the learned potential PET-MAD-S v1.6.0 (160 atoms): 1,129 s on 8 vCPUs (AMD EPYC).", "search for a cluster's structures on the learned potential PET-OMat-S v1.0.0 (160 atoms): 1,307 s on 8 vCPUs (Intel Xeon).", "r²SCAN+rVV10 points of a first look at a cluster (first steps chosen on PET-MAD-S v1.6.0, corrected to them), in the DFT code, 5 runs (160 atoms): 226 to 507 s each on 8 vCPUs (AMD EPYC 9755, Intel Xeon).", "r²SCAN+rVV10 points of a first look at a cluster (first steps chosen on PET-OMat-S v1.0.0, corrected to them), in the DFT code, 13 runs (160 atoms): 207 to 1,514 s each on 8 vCPUs (AMD EPYC 9755, Intel Xeon).", "r²SCAN+rVV10 points of a first look at a cluster, in the DFT code, 4 runs (160 atoms): 168 to 451 s each on 8 vCPUs (AMD EPYC 9755, Intel Xeon).", "r²SCAN+rVV10 points that relax a cluster (first steps chosen on PET-OMat-S v1.0.0, corrected to them), in the DFT code, 4 runs (160 atoms): 1,142 to 2,985 s each on 8 vCPUs (Intel Xeon).", "r²SCAN+rVV10 points that relax a cluster (first steps chosen on PET-MAD-S v1.6.0, corrected to them), in the DFT code, 2 runs (160 atoms): 83 to 337 s each on 8 vCPUs (AMD EPYC, Intel Xeon).", "r²SCAN+rVV10 points that relax a cluster, in the DFT code, 2 runs (160 atoms): 135 to 166 s each on 8 vCPUs (AMD EPYC 9755, Intel Xeon).", "r²SCAN+rVV10 points that relax a cluster, with the search for lower states (first steps chosen on PET-OMat-S v1.0.0, corrected to them), in the DFT code (160 atoms): 2,271 s on 16 vCPUs (Intel Xeon).", "r²SCAN+rVV10 points that relax a cluster, with the search for lower states (first steps chosen on PET-MAD-S v1.6.0, corrected to them), in the DFT code (160 atoms): 886 s on 16 vCPUs (AMD EPYC).", "r²SCAN+rVV10 points that relax a cluster, with the search for lower states, in the DFT code (160 atoms): 1,600 s on 16 vCPUs (AMD EPYC 9755).", "PBEsol points that relax a cluster, with the search for lower states (first steps chosen on PET-OMat-S v1.0.0, corrected to them), in the DFT code (160 atoms): 1,166 s on 16 vCPUs (Intel Xeon 6975P-C).", "PBEsol points that relax a cluster, with the search for lower states, in the DFT code, 2 runs (160 atoms): 647 to 2,376 s each on 16 vCPUs (Intel Xeon).", "rev-vdW-DF2 points that relax a cluster, with the search for lower states (first steps chosen on PET-OMat-S v1.0.0, corrected to them), in the DFT code (160 atoms): 1,823 s on 16 vCPUs (Intel Xeon).", "rev-vdW-DF2 points that relax a cluster, with the search for lower states, in the DFT code, 2 runs (160 atoms): 669 to 1,498 s each on 16 vCPUs (AMD EPYC).", "HSE06+D3(BJ) single point of a cluster on its slab, with the search for lower states, in the DFT code, 2 runs (160 atoms): 2,457 to 2,778 s each on 32 vCPUs (AMD EPYC).", "r²SCAN+rVV10 single points of a cluster lifted off its slab, with the search for lower states, in the DFT code, 2 runs (6 atoms): 156 to 648 s each on 8 vCPUs (AMD EPYC, Intel Xeon).", "PBEsol points that relax a cluster, with the search for lower states (first steps chosen on PET-MAD-S v1.6.0, corrected to them), in the DFT code (160 atoms): 408 s on 16 vCPUs (AMD EPYC).", "rev-vdW-DF2 points that relax a cluster, with the search for lower states (first steps chosen on PET-MAD-S v1.6.0, corrected to them), in the DFT code (160 atoms): 1,285 s on 16 vCPUs (Intel Xeon)."]}